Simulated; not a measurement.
{"material": "R-3c TeO₃(11-20) on P3₁21 Te(10-10)", "family": "junctions of semiconductors and insulators", "design": {"substrate": "Te", "film": "TeO3", "fit": 1}, "method": "One abrupt interface between two stoichiometric slabs in vacuum, at 0 K, with the film strained to the substrate. Indices are on the axes of each space group's standard setting. Each crystal was relaxed beforehand in r²SCAN+rVV10 in VASP. The learned potential PET-MAD ranked its faces and endings, and with D3 chose the arrangement, and but for magnetic metals and some other magnets set the film's thinning and inner displacements and each slab's far face, which DFT holds as they are. r²SCAN+rVV10 in our DFT code (PAW, 480 eV, dipole correction) relaxed up to 6 Å on each side of the interface, and the same atoms of each slab alone, for up to three pairs of endings. The values are those of the pair with the highest work of separation less the cost of its two cuts, which is the potential's less what the bare slabs gain in DFT. Band edges are those of the unstrained bulk crystals in HSE06, plus any spin–orbit shift from r²SCAN in VASP, lined up by the atoms' potentials in each slab's middle, and followed to the interface along any field there.", "check_against_measurements": {"summary": "The valence offsets were compared with published measurements on 103 pairs, whatever face was measured, and the conduction offsets on 40, many of them derived from measured gaps. They were 0.91 and 0.93 eV off (root mean square). Half of the valence offsets were within 0.38 eV, but 19 missed by over 1 eV, and the worst by 3.9 eV. Sorted afterwards, those with a face that is said to be made neutral by a partly filled plane, or with a warning of a field, did no better than predicting no change, and those with a gap of over 6 eV were about 1.2 eV off. The work and the dipole are unchecked. About a fifth of the library was added after this comparison: most of its magnets, ordered alloys and semimetals, every crystal of over 24 atoms, and those with Pr, Nd or a noble gas.", "properties": {"valence offset": {"bar": "missed, with a mean error in a change of 0.92 eV, against a bar of 0.35 and 1.76 for predicting no change", "least_change_taken_as_resolved": "0.95 eV"}, "conduction offset": {"bar": "missed, with a mean error in a change of 0.70 eV, against a bar of 0.35 and 1.42 for predicting no change", "least_change_taken_as_resolved": "0.95 eV"}}}, "known_limit": "Our DFT code often warns that a k-mesh, which is shifted off Γ, lacks the crystal's symmetry. For 107 bulk crystals with that warning, the HSE06 gaps were within 0.1 eV of VASP's. Its effect on the slabs is untested.", "warnings": ["Nothing tests how far the two crystals would react in time, or whether this interface could be grown. Other faces, endings or oxygen contents can give very different values."], "caution": "Some of these results are doubtful; see the notes after them.", "substrate": {"formula": "Te", "space_group": "P3_121", "lattice_lengths_A": [4.467, 4.467, 5.95], "face": "(10-10)", "cells_in_the_ending": 1, "outer_planes_before_relaxing": "Te, Te at 1.0 Å, Te at 2.1 Å", "hse06_gap_eV": 0.41, "r2scan_rvv10_gap_without_spin_orbit_coupling_eV": 0.34, "spin_orbit_coupling_included": true, "bare_ionisation_energy_eV": 4.7, "bare_electron_affinity_eV": 4.29}, "film": {"formula": "TeO3", "space_group": "R-3c", "lattice_lengths_A": [4.883, 4.883, 13.041], "face": "(11-20)", "cells_in_the_ending": 1, "outer_planes_before_relaxing": "O, O₂ at 0.8 Å, Te₂ at 1.6 Å, O₃ at 2.4 Å (the cut goes through a plane of O₃, and leaves it partly filled, with O)", "on_the_relaxed_bare_face": "each element's outermost atom lies at a depth of 0.0 Å for O and 1.5 Å for Te", "note": "The lattice lengths are the unstrained crystal's, and the bare levels the strained film's.", "hse06_gap_eV": 3.15, "r2scan_rvv10_gap_without_spin_orbit_coupling_eV": 2.13, "spin_orbit_coupling_included": true, "bare_ionisation_energy_eV": 9.66, "bare_electron_affinity_eV": 6.51}, "fit": "3 cells of TeO₃(11-20) on 4 of Te(10-10), with [1-102] along [1-210], in 106.3 Å² and 264 atoms; the film is strained by +0.9% and −4.5% in the plane and +1.7% along its normal", "values": {"valence_offset_eV": -3.57, "conduction_offset_eV": -0.84, "work_of_separation_J_per_m2": 1.23, "shortest_distance_across_A": 1.92, "interface_dipole_eV": 1.39, "alignment": "a broken gap (type III), with the lower conduction edge in TeO₃ and the higher valence edge in Te"}, "standard_errors": {"work_of_separation_J_per_m2": 0.03, "valence_offset_eV": 0.2, "conduction_offset_eV": 0.2, "interface_dipole_eV": 0.85, "shortest_distance_across_A": 0.04}, "definitions": {"valence_offset_eV": "The film's valence edge less the substrate's.", "conduction_offset_eV": "The film's conduction edge less the substrate's.", "work_of_separation_J_per_m2": "The energy to part the interface into two relaxed slabs, with the film still strained.", "shortest_distance_across_A": "The shortest distance between an atom of the substrate and one of the film.", "interface_dipole_eV": "How far joining raises the film's levels against the substrate's, from where a common vacuum level puts them.", "standard_errors": "Rough allowances for tied endings, a field in a slab, charge in r²SCAN's bands or a semimetal's gap on the k-mesh. They aren't statistical, and leave out the method's own error."}, "search": ["the learned potential PET-MAD, with D3's dispersion, relaxed 48 placings of 2 pairs of endings, and has a work of separation of 1.32 J/m² for this one", "Te ends, before relaxing and in one cell of its face, in Te, Te at 1.0 Å, Te at 2.1 Å", "TeO₃ ends, before relaxing and in one cell of its face, in O, O₂ at 0.8 Å, Te₂ at 1.6 Å, O₃ at 2.4 Å (the cut goes through a plane of O₃, and leaves it partly filled, with O)"], "other_endings": ["in the same DFT with TeO₃ ending in O₃, Te₂ at 0.9 Å, O₃ at 1.7 Å, O₃ at 2.5 Å, which ranks 0.09 J/m² behind: valence offset −3.50 eV, conduction offset −0.76 eV, dipole +3.04 eV and work of separation 1.29 J/m², with a bare ionisation energy of 11.24 eV for TeO₃ and O–Te nearest across (its joined cell's furthest atom, of O, moved 2.49 Å; less sure, for charge in r²SCAN's own bands, states deep in a bare slab's gap, a rearranged joined cell and the start of a reaction or of mixing)", "another pair of endings ties with the first, in this ranking or in the potential's alone, so its values could have come first"], "bonding": "shortest distance across 1.92 Å (O–Te, the film's atom first); contacts within 1.17 times their covalent radii and 0.7 Å of both atoms' shortest: O–Te 4.7 per nm² at 1.92–2.05 Å", "structure": {"cell_A": [[8.933, 0.0, 0.0], [0.0, 11.901, 0.0], [0.0, 0.0, 57.6]], "symbols": "Te Te Te Te Te Te Te Te Te Te Te Te Te Te Te Te Te Te Te Te Te Te Te Te Te Te Te Te Te Te Te Te Te Te Te Te Te Te Te Te Te Te Te Te Te Te Te Te Te Te Te Te Te Te Te Te Te Te Te Te Te Te Te Te Te Te Te Te Te Te Te Te O O O Te Te O O O O O O Te Te O O O O O O Te Te O O O O O O Te Te O O O O O O Te Te O O O O O O Te Te O O O O O O Te Te O O O O O O Te Te O O O O O O Te Te O O O O O O Te Te O O O O O O Te Te O O O O O O Te Te O O O O O O Te Te O O O O O O Te Te O O O O O O Te Te O O O O O O Te Te O O O O O O Te Te O O O O O O Te Te O O O O O O Te Te O O O O O O Te Te O O O O O O Te Te O O O O O O Te Te O O O O O O Te Te O O O O O O Te Te O O O", "substrate_atoms": 72, "positions_from_the_learned_potential_A": [[2.75, 11.79, 6.99], [1.07, 1.9, 7.9], [2.82, 3.88, 9.01], [0.57, 11.89, 10.91], [3.28, 1.98, 11.92], [0.59, 3.97, 12.95], [2.83, 0.0, 14.77], [1.05, 1.98, 15.79], [2.83, 3.97, 16.82], [0.59, 0.0, 18.63], [3.28, 1.98, 19.66], [0.59, 3.97, 20.69], [2.83, 0.0, 22.5], [1.05, 1.98, 23.53], [2.86, 3.93, 24.65], [0.48, 0.02, 26.16], [3.37, 2.32, 27.31], [0.29, 2.89, 29.15], [2.75, 5.84, 6.99], [1.07, 7.85, 7.9], [2.82, 9.83, 9.01], [0.57, 5.94, 10.91], [3.28, 7.93, 11.92], [0.59, 9.92, 12.95], [2.83, 5.95, 14.77], [1.05, 7.93, 15.79], [2.83, 9.92, 16.82], [0.59, 5.95, 18.63], [3.28, 7.93, 19.66], [0.59, 9.92, 20.69], [2.83, 5.95, 22.5], [1.05, 7.93, 23.53], [2.74, 9.97, 24.62], [0.5, 5.42, 26.98], [2.42, 8.59, 27.5], [0.27, 10.18, 28.48], [7.22, 11.79, 6.99], [5.54, 1.9, 7.9], [7.28, 3.88, 9.01], [5.04, 11.89, 10.91], [7.75, 1.98, 11.92], [5.06, 3.97, 12.95], [7.29, 0.0, 14.77], [5.52, 1.98, 15.79], [7.29, 3.97, 16.82], [5.06, 0.0, 18.63], [7.75, 1.98, 19.66], [5.06, 3.97, 20.69], [7.29, 0.0, 22.5], [5.52, 1.98, 23.53], [7.36, 3.98, 24.55], [4.75, 0.07, 26.34], [7.44, 1.6, 27.32], [4.31, 5.43, 29.8], [7.22, 5.84, 6.99], [5.54, 7.85, 7.9], [7.28, 9.83, 9.01], [5.04, 5.94, 10.91], [7.75, 7.93, 11.92], [5.06, 9.92, 12.95], [7.29, 5.95, 14.77], [5.52, 7.93, 15.79], [7.29, 9.92, 16.82], [5.06, 5.95, 18.63], [7.75, 7.93, 19.66], [5.06, 9.92, 20.69], [7.29, 5.95, 22.5], [5.52, 7.93, 23.53], [7.19, 9.9, 24.6], [5.28, 5.07, 27.21], [7.32, 7.04, 27.63], [4.16, 10.39, 28.72], [6.93, 7.64, 50.61], [7.83, 6.42, 50.29], [0.34, 8.71, 49.63], [7.81, 7.79, 48.87], [1.92, 9.83, 48.94], [6.37, 6.88, 48.04], [2.57, 8.2, 48.16], [7.21, 9.46, 48.13], [8.84, 7.47, 47.27], [0.95, 10.17, 47.32], [4.87, 8.84, 47.12], [0.43, 11.79, 46.42], [6.37, 9.81, 46.41], [7.88, 10.8, 45.74], [6.94, 8.21, 45.53], [5.81, 5.45, 45.53], [4.35, 7.44, 44.79], [8.42, 6.22, 44.77], [0.42, 8.82, 44.6], [7.86, 7.82, 43.88], [1.91, 9.81, 43.88], [6.38, 6.83, 43.18], [2.43, 8.19, 43.0], [7.34, 9.44, 43.0], [8.83, 7.46, 42.27], [0.94, 10.17, 42.27], [4.89, 8.81, 42.09], [0.42, 11.79, 41.39], [6.38, 9.81, 41.4], [7.86, 10.8, 40.7], [6.9, 8.19, 40.52], [5.85, 5.48, 40.52], [4.37, 7.46, 39.79], [8.38, 6.2, 39.79], [0.42, 8.81, 39.61], [7.86, 7.82, 38.91], [1.91, 9.81, 38.91], [6.38, 6.83, 38.22], [2.43, 8.19, 38.04], [7.34, 9.44, 38.04], [8.83, 7.46, 37.31], [0.94, 10.17, 37.3], [4.89, 8.81, 37.13], [0.42, 11.79, 36.43], [6.38, 9.81, 36.43], [7.86, 10.8, 35.69], [6.9, 8.19, 35.53], [5.83, 5.45, 35.51], [4.31, 7.44, 34.76], [8.45, 6.22, 34.75], [0.4, 8.82, 34.59], [7.85, 7.82, 33.93], [1.88, 9.83, 33.92], [6.4, 6.81, 33.18], [2.38, 8.22, 33.02], [7.35, 9.46, 33.03], [8.68, 7.48, 32.15], [0.98, 10.2, 32.22], [4.91, 8.74, 32.31], [3.4, 8.02, 31.42], [0.45, 5.89, 31.37], [1.94, 7.04, 30.62], [6.06, 5.57, 30.57], [4.41, 7.36, 29.79], [3.95, 11.61, 50.61], [4.85, 10.39, 50.29], [6.29, 0.77, 49.63], [4.84, 11.75, 48.87], [7.88, 1.9, 48.94], [3.39, 10.85, 48.04], [8.52, 0.27, 48.16], [4.23, 1.52, 48.13], [5.86, 11.43, 47.27], [6.9, 2.24, 47.32], [1.89, 0.91, 47.12], [6.38, 3.86, 46.42], [3.4, 1.87, 46.41], [4.9, 2.86, 45.74], [3.96, 0.28, 45.53], [2.83, 9.42, 45.53], [1.37, 11.41, 44.79], [5.44, 10.19, 44.77], [6.38, 0.88, 44.6], [4.89, 11.79, 43.88], [7.86, 1.87, 43.88], [3.4, 10.8, 43.18], [8.39, 0.25, 43.0], [4.37, 1.51, 43.0], [5.86, 11.43, 42.27], [6.9, 2.23, 42.27], [1.91, 0.88, 42.09], [6.38, 3.86, 41.39], [3.4, 1.87, 41.4], [4.89, 2.87, 40.7], [3.92, 0.25, 40.52], [2.88, 9.44, 40.52], [1.39, 11.43, 39.79], [5.41, 10.17, 39.79], [6.38, 0.88, 39.61], [4.89, 11.79, 38.91], [7.86, 1.87, 38.91], [3.4, 10.8, 38.22], [8.39, 0.25, 38.04], [4.37, 1.51, 38.04], [5.86, 11.43, 37.31], [6.9, 2.23, 37.3], [1.91, 0.88, 37.13], [6.38, 3.86, 36.43], [3.4, 1.87, 36.43], [4.89, 2.86, 35.69], [3.94, 0.27, 35.5], [2.84, 9.43, 35.52], [1.34, 11.43, 34.76], [5.45, 10.17, 34.76], [6.37, 0.85, 34.56], [4.88, 11.76, 33.9], [7.87, 1.86, 33.92], [3.39, 10.79, 33.18], [8.39, 0.27, 32.98], [4.38, 1.51, 32.97], [5.7, 11.38, 32.11], [6.93, 2.23, 32.26], [1.99, 0.77, 32.01], [0.44, 11.83, 31.38], [6.36, 9.71, 31.43], [7.89, 10.91, 30.59], [3.11, 9.61, 30.47], [1.29, 11.4, 29.58], [0.97, 3.67, 50.61], [1.87, 2.45, 50.29], [3.32, 4.74, 49.63], [1.86, 3.82, 48.87], [4.9, 5.86, 48.94], [0.41, 2.92, 48.04], [5.55, 4.24, 48.16], [1.25, 5.49, 48.13], [2.88, 3.5, 47.27], [3.93, 6.21, 47.32], [7.85, 4.87, 47.12], [3.4, 7.83, 46.42], [0.42, 5.84, 46.41], [1.92, 6.83, 45.74], [0.98, 4.25, 45.53], [8.79, 1.48, 45.53], [7.32, 3.47, 44.79], [2.46, 2.26, 44.77], [3.4, 4.85, 44.6], [1.91, 3.86, 43.88], [4.89, 5.84, 43.88], [0.42, 2.87, 43.18], [5.41, 4.22, 43.0], [1.39, 5.48, 43.0], [2.88, 3.5, 42.27], [3.92, 6.2, 42.27], [7.86, 4.85, 42.09], [3.4, 7.82, 41.39], [0.42, 5.84, 41.4], [1.91, 6.83, 40.7], [0.94, 4.22, 40.52], [8.83, 1.51, 40.52], [7.34, 3.5, 39.79], [2.43, 2.23, 39.79], [3.4, 4.85, 39.61], [1.91, 3.86, 38.91], [4.89, 5.84, 38.91], [0.42, 2.87, 38.22], [5.41, 4.22, 38.04], [1.39, 5.48, 38.04], [2.88, 3.5, 37.31], [3.92, 6.2, 37.3], [7.86, 4.85, 37.13], [3.4, 7.82, 36.43], [0.42, 5.84, 36.43], [1.91, 6.82, 35.69], [0.96, 4.24, 35.48], [8.81, 1.5, 35.53], [7.3, 3.46, 34.76], [2.49, 2.25, 34.74], [3.4, 4.82, 34.54], [1.91, 3.84, 33.88], [4.88, 5.85, 33.89], [0.46, 2.8, 33.15], [5.38, 4.25, 32.95], [1.44, 5.48, 32.94], [2.74, 3.44, 32.06], [3.94, 6.28, 32.21], [7.96, 4.82, 32.31], [6.56, 3.92, 31.47], [3.49, 1.84, 31.34], [5.08, 3.14, 30.52], [8.8, 1.57, 30.53], [7.62, 3.77, 29.75]], "relaxed_positions_A": [[2.75, 11.79, 6.99], [1.07, 1.9, 7.9], [2.82, 3.88, 9.01], [0.57, 11.89, 10.91], [3.28, 1.98, 11.92], [0.59, 3.97, 12.95], [2.83, 0.0, 14.77], [1.05, 1.98, 15.79], [2.83, 3.97, 16.82], [0.59, 0.0, 18.63], [3.28, 1.98, 19.66], [0.59, 3.97, 20.69], [2.83, 0.0, 22.5], [1.05, 1.98, 23.53], [2.82, 3.98, 24.55], [0.47, 0.06, 26.2], [3.38, 2.43, 27.38], [0.38, 2.91, 29.22], [2.75, 5.84, 6.99], [1.07, 7.85, 7.9], [2.82, 9.83, 9.01], [0.57, 5.94, 10.91], [3.28, 7.93, 11.92], [0.59, 9.92, 12.95], [2.83, 5.95, 14.77], [1.05, 7.93, 15.79], [2.83, 9.92, 16.82], [0.59, 5.95, 18.63], [3.28, 7.93, 19.66], [0.59, 9.92, 20.69], [2.83, 5.95, 22.5], [1.05, 7.93, 23.53], [2.74, 9.98, 24.58], [0.61, 5.34, 27.28], [2.62, 8.6, 27.6], [0.36, 10.1, 28.42], [7.22, 11.79, 6.99], [5.54, 1.9, 7.9], [7.28, 3.88, 9.01], [5.04, 11.89, 10.91], [7.75, 1.98, 11.92], [5.06, 3.97, 12.95], [7.29, 0.0, 14.77], [5.52, 1.98, 15.79], [7.29, 3.97, 16.82], [5.06, 0.0, 18.63], [7.75, 1.98, 19.66], [5.06, 3.97, 20.69], [7.29, 0.0, 22.5], [5.52, 1.98, 23.53], [7.31, 3.97, 24.52], [4.78, 0.21, 26.39], [7.42, 1.52, 27.44], [4.35, 5.41, 29.71], [7.22, 5.84, 6.99], [5.54, 7.85, 7.9], [7.28, 9.83, 9.01], [5.04, 5.94, 10.91], [7.75, 7.93, 11.92], [5.06, 9.92, 12.95], [7.29, 5.95, 14.77], [5.52, 7.93, 15.79], [7.29, 9.92, 16.82], [5.06, 5.95, 18.63], [7.75, 7.93, 19.66], [5.06, 9.92, 20.69], [7.29, 5.95, 22.5], [5.52, 7.93, 23.53], [7.18, 9.91, 24.58], [5.41, 5.21, 27.16], [7.5, 7.06, 27.85], [4.27, 10.52, 28.69], [6.94, 7.6, 50.62], [7.84, 6.38, 50.3], [0.35, 8.67, 49.64], [7.83, 7.75, 48.88], [1.93, 9.79, 48.95], [6.38, 6.84, 48.05], [2.58, 8.17, 48.17], [7.22, 9.42, 48.14], [8.85, 7.43, 47.29], [0.96, 10.14, 47.33], [4.88, 8.8, 47.13], [0.44, 11.76, 46.43], [6.39, 9.77, 46.42], [7.89, 10.76, 45.75], [6.95, 8.18, 45.54], [5.82, 5.41, 45.54], [4.36, 7.4, 44.8], [8.43, 6.19, 44.79], [0.43, 8.78, 44.62], [7.88, 7.79, 43.89], [1.92, 9.77, 43.89], [6.39, 6.8, 43.19], [2.45, 8.15, 43.02], [7.36, 9.41, 43.01], [8.85, 7.43, 42.28], [0.95, 10.13, 42.28], [4.9, 8.78, 42.1], [0.43, 11.75, 41.41], [6.39, 9.77, 41.41], [7.88, 10.76, 40.71], [6.91, 8.15, 40.53], [5.87, 5.44, 40.53], [4.38, 7.43, 39.8], [8.4, 6.16, 39.8], [0.43, 8.78, 39.62], [7.88, 7.79, 38.92], [1.92, 9.77, 38.93], [6.39, 6.8, 38.23], [2.45, 8.15, 38.05], [7.36, 9.41, 38.05], [8.85, 7.43, 37.32], [0.95, 10.13, 37.32], [4.9, 8.78, 37.14], [0.43, 11.75, 36.44], [6.39, 9.77, 36.44], [7.87, 10.76, 35.75], [6.93, 8.18, 35.55], [5.82, 5.38, 35.53], [4.34, 7.36, 34.83], [8.46, 6.22, 34.81], [0.41, 8.79, 34.62], [7.87, 7.8, 33.94], [1.89, 9.78, 33.93], [6.42, 6.77, 33.26], [2.41, 8.19, 33.08], [7.34, 9.4, 33.06], [8.7, 7.42, 32.21], [0.99, 10.18, 32.28], [4.93, 8.68, 32.37], [3.42, 7.98, 31.47], [0.45, 5.85, 31.39], [1.97, 6.96, 30.72], [6.04, 5.5, 30.62], [4.44, 7.32, 29.88], [3.96, 11.57, 50.62], [4.86, 10.35, 50.3], [6.31, 0.74, 49.64], [4.85, 11.72, 48.88], [7.89, 1.86, 48.95], [3.4, 10.81, 48.05], [8.54, 0.23, 48.17], [4.24, 1.49, 48.14], [5.87, 11.4, 47.29], [6.92, 2.2, 47.33], [1.91, 0.87, 47.13], [6.39, 3.82, 46.43], [3.41, 1.84, 46.42], [4.91, 2.83, 45.75], [3.97, 0.24, 45.54], [2.84, 9.38, 45.54], [1.38, 11.37, 44.8], [5.45, 10.15, 44.79], [6.39, 0.84, 44.62], [4.9, 11.75, 43.89], [7.88, 1.84, 43.89], [3.41, 10.76, 43.19], [8.4, 0.22, 43.02], [4.38, 1.47, 43.01], [5.87, 11.39, 42.28], [6.91, 2.2, 42.28], [1.92, 0.84, 42.1], [6.39, 3.82, 41.41], [3.41, 1.84, 41.41], [4.9, 2.83, 40.71], [3.93, 0.22, 40.53], [2.89, 9.41, 40.53], [1.4, 11.39, 39.8], [5.42, 10.13, 39.8], [6.39, 0.84, 39.62], [4.9, 11.75, 38.92], [7.88, 1.84, 38.93], [3.41, 10.76, 38.23], [8.4, 0.22, 38.05], [4.38, 1.47, 38.05], [5.87, 11.39, 37.32], [6.91, 2.2, 37.32], [1.92, 0.84, 37.14], [6.39, 3.82, 36.44], [3.41, 1.84, 36.44], [4.9, 2.82, 35.75], [3.96, 0.26, 35.53], [2.84, 9.36, 35.55], [1.37, 11.37, 34.83], [5.46, 10.17, 34.82], [6.39, 0.81, 34.58], [4.9, 11.74, 33.91], [7.89, 1.81, 33.93], [3.4, 10.76, 33.26], [8.44, 0.24, 33.04], [4.36, 1.45, 33.01], [5.71, 11.32, 32.19], [6.94, 2.21, 32.33], [1.99, 0.73, 32.02], [0.43, 11.79, 31.38], [6.35, 9.67, 31.46], [7.88, 10.81, 30.72], [3.12, 9.54, 30.57], [1.28, 11.31, 29.64], [0.98, 3.64, 50.62], [1.88, 2.41, 50.3], [3.33, 4.7, 49.64], [1.87, 3.78, 48.88], [4.91, 5.83, 48.95], [0.42, 2.88, 48.05], [5.56, 4.2, 48.17], [1.26, 5.45, 48.14], [2.9, 3.46, 47.29], [3.94, 6.17, 47.33], [7.86, 4.84, 47.13], [3.42, 7.79, 46.43], [0.43, 5.8, 46.42], [1.93, 6.79, 45.75], [1.0, 4.21, 45.54], [8.8, 1.45, 45.54], [7.34, 3.44, 44.8], [2.47, 2.22, 44.79], [3.41, 4.81, 44.62], [1.92, 3.82, 43.89], [4.9, 5.8, 43.89], [0.43, 2.83, 43.19], [5.42, 4.18, 43.02], [1.4, 5.44, 43.01], [2.89, 3.46, 42.28], [3.93, 6.16, 42.28], [7.88, 4.81, 42.1], [3.41, 7.79, 41.41], [0.43, 5.8, 41.41], [1.92, 6.8, 40.71], [0.96, 4.18, 40.53], [8.84, 1.47, 40.53], [7.36, 3.46, 39.8], [2.44, 2.2, 39.8], [3.41, 4.81, 39.62], [1.92, 3.82, 38.92], [4.9, 5.8, 38.93], [0.43, 2.83, 38.23], [5.42, 4.18, 38.05], [1.4, 5.44, 38.05], [2.89, 3.46, 37.32], [3.93, 6.16, 37.32], [7.88, 4.81, 37.14], [3.41, 7.79, 36.44], [0.43, 5.8, 36.44], [1.92, 6.79, 35.75], [0.98, 4.23, 35.51], [8.81, 1.43, 35.56], [7.32, 3.39, 34.82], [2.49, 2.24, 34.8], [3.41, 4.78, 34.56], [1.93, 3.81, 33.89], [4.9, 5.8, 33.9], [0.47, 2.77, 33.23], [5.43, 4.22, 33.0], [1.43, 5.42, 32.97], [2.77, 3.38, 32.15], [3.95, 6.26, 32.29], [7.96, 4.77, 32.34], [6.58, 3.87, 31.48], [3.49, 1.79, 31.36], [5.1, 3.03, 30.63], [8.75, 1.47, 30.57], [7.62, 3.67, 29.84]], "largest_force_eV_per_A": 0.035}, "notes_on_the_results": {"warnings": ["Alone, the slab of TeO₃ has states deep in its gap, as a face that isn't fully reconstructed does. Its bare levels, the dipole and the work may therefore be far from a real surface's, and so may the line-up where the crystals hardly bond.", "In r²SCAN's narrower gaps the two crystals' bands overlap, so charge that passes between them may make the offsets too small.", "The joined cell has rearranged, moving an atom of Te in Te by 2.1 Å, and another search could end elsewhere.", "The crystals have begun to react or mix, and the values include that. These atoms have lost at least half of their shortest bonds to their own crystal, and are bonded to the other: 1 Te of Te (from Te to O).", "Alone, the slab of TeO₃ has rearranged, moving an atom of O by 2.6 Å. Its bare levels are that slab's, and the work is measured against it."]}, "run_times": ["structure search with the learned potential PET-MAD and D3 (264 atoms): 1,595 s on 16 vCPUs (AMD EPYC).", "r²SCAN+rVV10 potentials and edges of a bulk crystal in our DFT code, 2 runs (3 to 8 atoms): 4 to 7 s each on 16 vCPUs (AMD EPYC, Intel Xeon).", "HSE06 band edges of a bulk crystal in our DFT code, 2 runs (3 to 8 atoms): 7 to 11 s each on 16 vCPUs (AMD EPYC).", "r²SCAN+rVV10 relaxation of a slab in our DFT code, 5 runs (72 to 264 atoms): 71 to 3,357 s each on 16 vCPUs (AMD EPYC).", "r²SCAN+rVV10 single point of a slab in our DFT code, 5 runs (72 to 264 atoms): 52 to 604 s each on 16 vCPUs (AMD EPYC)."]}